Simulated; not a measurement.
{"material": "Pmn2₁ Cu₃AsS₄(010) on P6₃mc ZnS(10-10) [4H polytype]", "family": "junctions of semiconductors and insulators", "design": {"substrate": "ZnS P6_3mc", "film": "Cu3AsS4", "fit": 1}, "method": "One abrupt interface between two stoichiometric slabs in vacuum, at 0 K, with the film strained to the substrate. Indices are on the axes of each space group's standard setting. Each crystal was relaxed beforehand in r²SCAN+rVV10 in VASP. The learned potential PET-MAD ranked its faces and endings, and with D3 chose the arrangement, and but for magnetic metals and some other magnets set the film's thinning and inner displacements and each slab's far face, which DFT holds as they are. r²SCAN+rVV10 in our DFT code (PAW, 480 eV, dipole correction) relaxed up to 6 Å on each side of the interface, and the same atoms of each slab alone, for up to three pairs of endings. The values are those of the pair with the highest work of separation less the cost of its two cuts, which is the potential's less what the bare slabs gain in DFT. Band edges are those of the unstrained bulk crystals in HSE06, plus any spin–orbit shift from r²SCAN in VASP, lined up by the atoms' potentials in each slab's middle, and followed to the interface along any field there.", "check_against_measurements": {"summary": "The valence offsets were compared with published measurements on 103 pairs, whatever face was measured, and the conduction offsets on 40, many of them derived from measured gaps. They were 0.91 and 0.93 eV off (root mean square). Half of the valence offsets were within 0.38 eV, but 19 missed by over 1 eV, and the worst by 3.9 eV. Sorted afterwards, those with a face that is said to be made neutral by a partly filled plane, or with a warning of a field, did no better than predicting no change, and those with a gap of over 6 eV were about 1.2 eV off. The work and the dipole are unchecked. About a fifth of the library was added after this comparison: most of its magnets, ordered alloys and semimetals, every crystal of over 24 atoms, and those with Pr, Nd or a noble gas.", "properties": {"valence offset": {"bar": "missed, with a mean error in a change of 0.92 eV, against a bar of 0.35 and 1.76 for predicting no change", "least_change_taken_as_resolved": "0.95 eV"}, "conduction offset": {"bar": "missed, with a mean error in a change of 0.70 eV, against a bar of 0.35 and 1.42 for predicting no change", "least_change_taken_as_resolved": "0.95 eV"}}}, "warnings": ["Nothing tests how far the two crystals would react in time, or whether this interface could be grown. Other faces, endings or oxygen contents can give very different values."], "substrate": {"formula": "ZnS", "space_group": "P6_3mc", "lattice_lengths_A": [3.796, 3.796, 12.425], "face": "(10-10)", "cells_in_the_ending": 1, "outer_planes_before_relaxing": "ZnS, Zn₂S₂ at 1.1 Å, ZnS at 2.2 Å", "on_the_relaxed_bare_face": "each element's outermost atom lies at a depth of 0.0 Å for S and 0.7 Å for Zn", "hse06_gap_eV": 3.44, "r2scan_rvv10_gap_without_spin_orbit_coupling_eV": 2.73, "spin_orbit_coupling_included": true, "bare_ionisation_energy_eV": 6.83, "bare_electron_affinity_eV": 3.39}, "film": {"formula": "Cu3AsS4", "space_group": "Pmn2_1", "lattice_lengths_A": [7.335, 6.383, 6.107], "face": "(010)", "cells_in_the_ending": 1, "outer_planes_before_relaxing": "Cu₂S₂, CuAsS₂ at 1.1 Å", "on_the_relaxed_bare_face": "each element's outermost atom lies at a depth of 0.0 Å for S, 0.6 Å for Cu and 1.0 Å for As", "note": "The lattice lengths are the unstrained crystal's, and the bare levels the strained film's.", "hse06_gap_eV": 0.97, "r2scan_rvv10_gap_without_spin_orbit_coupling_eV": 0.2, "spin_orbit_coupling_included": true, "bare_ionisation_energy_eV": 5.63, "bare_electron_affinity_eV": 4.66}, "fit": "2 cells of Cu₃AsS₄(010) on 2 of ZnS(10-10), with [100] along [1-210], in 94.3 Å² and 224 atoms; the film is strained by +3.5% and +1.7% in the plane and −2.2% along its normal", "values": {"valence_offset_eV": 0.96, "conduction_offset_eV": -1.51, "work_of_separation_J_per_m2": 0.6, "shortest_distance_across_A": 2.29, "interface_dipole_eV": -0.24, "alignment": "straddling (type I), with the lower conduction edge in Cu₃AsS₄ and the higher valence edge in Cu₃AsS₄"}, "standard_errors": {}, "definitions": {"valence_offset_eV": "The film's valence edge less the substrate's.", "conduction_offset_eV": "The film's conduction edge less the substrate's.", "work_of_separation_J_per_m2": "The energy to part the interface into two relaxed slabs, with the film still strained.", "shortest_distance_across_A": "The shortest distance between an atom of the substrate and one of the film.", "interface_dipole_eV": "How far joining raises the film's levels against the substrate's, from where a common vacuum level puts them."}, "search": ["the learned potential PET-MAD, with D3's dispersion, relaxed 32 placings, and has a work of separation of 0.64 J/m² for this one", "ZnS ends, before relaxing and in one cell of its face, in ZnS, Zn₂S₂ at 1.1 Å, ZnS at 2.2 Å", "Cu₃AsS₄ ends, before relaxing and in one cell of its face, in Cu₂S₂, CuAsS₂ at 1.1 Å", "this ZnS is the 4H polytype, with four planes of anions to a repeat"], "other_endings": [], "bonding": "shortest distance across 2.29 Å (Cu–S, the film's atom first); contacts within 1.17 times their covalent radii and 0.7 Å of both atoms' shortest: Cu–S 2.1 per nm² at 2.29 Å, S–Zn 2.1 per nm² at 2.39 Å", "structure": {"cell_A": [[7.592, 0.0, 0.0], [0.0, 12.425, 0.0], [0.0, 0.0, 57.6]], "symbols": "Zn S Zn Zn S S Zn S Zn S Zn Zn S S Zn S Zn S Zn Zn S S Zn S Zn S Zn Zn S S Zn S Zn S Zn Zn S S Zn S Zn S Zn Zn S S Zn S Zn S Zn Zn S S Zn S Zn S Zn Zn S S Zn S Zn S Zn Zn S S Zn S Zn S Zn Zn S S Zn S Zn S Zn Zn S S Zn S Zn S Zn Zn S S Zn S S S Cu Cu S As Cu S S Cu As S Cu Cu S S S S Cu Cu S As Cu S S Cu As S Cu Cu S S S S Cu Cu S As Cu S S Cu As S Cu Cu S S S S Cu Cu S As Cu S S Cu As S Cu Cu S S S S Cu Cu S As Cu S S Cu As S Cu Cu S S S S Cu Cu S As Cu S S Cu As S Cu Cu S S S S Cu Cu S As Cu S S Cu As S Cu Cu S S S S Cu Cu S As Cu S S Cu As S Cu Cu S S", "substrate_atoms": 96, "positions_from_the_learned_potential_A": [[7.59, 2.66, 7.63], [7.59, 0.62, 6.95], [1.89, 12.23, 8.01], [1.89, 6.01, 8.75], [1.9, 9.95, 8.08], [1.9, 3.84, 8.17], [3.79, 9.54, 9.22], [3.79, 7.03, 9.33], [1.9, 2.98, 10.46], [1.9, 0.69, 10.33], [7.59, 12.41, 11.48], [0.0, 6.2, 11.54], [7.59, 10.08, 11.5], [7.59, 3.87, 11.47], [1.9, 9.32, 12.58], [1.9, 6.99, 12.58], [0.0, 3.11, 13.68], [0.0, 0.78, 13.68], [1.9, 12.42, 14.77], [1.9, 6.21, 14.77], [1.9, 10.1, 14.77], [1.9, 3.89, 14.77], [3.8, 9.32, 15.87], [3.8, 6.99, 15.87], [1.9, 3.11, 16.97], [1.9, 0.78, 16.97], [0.0, 12.42, 18.06], [0.0, 6.21, 18.06], [0.0, 10.1, 18.06], [0.0, 3.89, 18.06], [1.9, 9.32, 19.16], [1.9, 6.99, 19.16], [0.0, 3.11, 20.25], [0.0, 0.78, 20.25], [1.9, 12.41, 21.31], [1.9, 6.18, 21.34], [1.9, 10.09, 21.36], [1.9, 3.86, 21.34], [3.8, 9.23, 22.42], [3.8, 6.94, 22.43], [1.9, 3.3, 23.62], [1.9, 0.83, 23.53], [0.0, 12.23, 24.15], [0.0, 6.05, 24.67], [0.0, 10.05, 24.62], [0.0, 3.78, 24.73], [1.89, 9.17, 25.68], [1.91, 6.91, 25.7], [3.8, 2.66, 7.63], [3.79, 0.62, 6.95], [5.69, 12.23, 8.01], [5.69, 6.01, 8.75], [5.69, 9.95, 8.08], [5.69, 3.84, 8.17], [7.59, 9.54, 9.22], [7.59, 7.03, 9.33], [5.69, 2.98, 10.46], [5.69, 0.69, 10.33], [3.79, 12.41, 11.48], [3.8, 6.2, 11.54], [3.8, 10.08, 11.5], [3.8, 3.87, 11.47], [5.69, 9.32, 12.58], [5.69, 6.99, 12.58], [3.8, 3.11, 13.68], [3.8, 0.78, 13.68], [5.69, 12.42, 14.77], [5.69, 6.21, 14.77], [5.69, 10.1, 14.77], [5.69, 3.89, 14.77], [7.59, 9.32, 15.87], [7.59, 6.99, 15.87], [5.69, 3.11, 16.97], [5.69, 0.78, 16.97], [3.8, 12.42, 18.06], [3.8, 6.21, 18.06], [3.8, 10.1, 18.06], [3.8, 3.89, 18.06], [5.69, 9.32, 19.16], [5.69, 6.99, 19.16], [3.8, 3.11, 20.25], [3.8, 0.78, 20.25], [5.69, 12.41, 21.31], [5.7, 6.18, 21.34], [5.69, 10.09, 21.36], [5.69, 3.86, 21.34], [7.59, 9.23, 22.41], [0.0, 6.93, 22.45], [5.69, 3.3, 23.62], [5.69, 0.82, 23.53], [3.8, 12.21, 24.13], [3.8, 6.07, 24.64], [3.8, 10.04, 24.66], [3.8, 3.8, 24.76], [5.71, 9.17, 25.67], [5.69, 6.91, 25.7], [1.94, 0.66, 50.65], [5.65, 0.66, 50.65], [1.89, 2.76, 50.02], [5.69, 2.76, 50.01], [3.79, 3.87, 49.81], [3.79, 12.36, 49.65], [0.0, 6.16, 49.54], [7.59, 3.84, 49.54], [3.8, 0.7, 47.53], [3.79, 3.0, 47.64], [0.0, 3.03, 47.44], [7.59, 0.76, 47.4], [1.91, 6.11, 46.51], [5.69, 6.11, 46.52], [1.9, 3.83, 46.49], [5.69, 3.82, 46.5], [1.91, 0.73, 44.39], [5.67, 0.73, 44.39], [1.89, 3.02, 44.35], [5.69, 3.02, 44.36], [3.81, 3.88, 43.44], [3.79, 12.37, 43.38], [7.59, 6.14, 43.32], [7.59, 3.84, 43.35], [3.79, 0.73, 41.29], [3.78, 3.03, 41.32], [7.59, 3.05, 41.25], [0.01, 0.78, 41.2], [1.9, 6.12, 40.27], [5.69, 6.13, 40.29], [1.88, 3.83, 40.24], [5.71, 3.84, 40.25], [1.91, 0.73, 38.14], [5.67, 0.73, 38.15], [1.89, 3.02, 38.11], [5.69, 3.02, 38.12], [3.81, 3.88, 37.19], [3.79, 12.37, 37.14], [7.59, 6.14, 37.08], [7.59, 3.84, 37.1], [3.79, 0.73, 35.05], [3.78, 3.03, 35.07], [7.59, 3.05, 35.01], [0.01, 0.78, 34.96], [1.9, 6.12, 34.03], [5.69, 6.13, 34.04], [1.88, 3.83, 34.0], [5.71, 3.84, 34.01], [1.89, 0.71, 31.88], [5.7, 0.71, 31.89], [1.9, 3.0, 31.88], [5.7, 3.0, 31.88], [3.8, 3.88, 30.99], [3.8, 12.35, 30.94], [7.59, 6.07, 30.92], [0.0, 3.78, 30.89], [3.79, 0.79, 28.84], [3.8, 3.13, 28.82], [7.59, 3.13, 28.72], [7.59, 0.82, 28.51], [1.88, 6.05, 27.83], [5.71, 6.05, 27.84], [1.86, 3.79, 27.74], [5.73, 3.8, 27.74], [1.94, 6.87, 50.65], [5.65, 6.87, 50.65], [1.89, 8.97, 50.02], [5.69, 8.97, 50.01], [3.79, 10.08, 49.81], [3.79, 6.15, 49.65], [0.0, 12.37, 49.54], [7.59, 10.05, 49.54], [3.8, 6.91, 47.53], [3.79, 9.22, 47.64], [0.0, 9.24, 47.44], [7.59, 6.97, 47.4], [1.91, 12.33, 46.51], [5.69, 12.32, 46.52], [1.9, 10.04, 46.49], [5.69, 10.04, 46.5], [1.91, 6.94, 44.39], [5.67, 6.94, 44.39], [1.89, 9.23, 44.35], [5.69, 9.23, 44.36], [3.81, 10.09, 43.44], [3.79, 6.15, 43.38], [7.59, 12.35, 43.32], [7.59, 10.05, 43.35], [3.79, 6.94, 41.29], [3.78, 9.24, 41.32], [7.59, 9.26, 41.25], [0.01, 6.99, 41.2], [1.9, 12.33, 40.27], [5.69, 12.34, 40.29], [1.88, 10.05, 40.24], [5.71, 10.05, 40.25], [1.91, 6.94, 38.14], [5.67, 6.94, 38.15], [1.89, 9.23, 38.11], [5.69, 9.23, 38.12], [3.81, 10.09, 37.19], [3.79, 6.15, 37.14], [7.59, 12.35, 37.08], [7.59, 10.05, 37.1], [3.79, 6.94, 35.05], [3.78, 9.24, 35.07], [7.59, 9.26, 35.01], [0.01, 6.99, 34.96], [1.9, 12.33, 34.03], [5.69, 12.34, 34.04], [1.88, 10.05, 34.0], [5.71, 10.05, 34.01], [1.92, 6.93, 31.91], [5.67, 6.93, 31.92], [1.89, 9.21, 31.88], [5.71, 9.21, 31.88], [3.8, 10.07, 31.01], [3.8, 6.13, 30.91], [7.59, 12.35, 30.67], [0.0, 10.04, 30.87], [3.79, 6.87, 28.81], [3.8, 9.14, 28.91], [7.59, 9.14, 28.83], [7.59, 6.91, 28.8], [1.9, 12.18, 28.33], [5.69, 12.18, 28.32], [1.93, 10.03, 27.88], [5.66, 10.03, 27.87]], "relaxed_positions_A": [[7.59, 2.66, 7.63], [7.59, 0.62, 6.95], [1.89, 12.23, 8.01], [1.89, 6.01, 8.75], [1.9, 9.95, 8.08], [1.9, 3.84, 8.17], [3.79, 9.54, 9.22], [3.79, 7.03, 9.33], [1.9, 2.98, 10.46], [1.9, 0.69, 10.33], [7.59, 12.41, 11.48], [0.0, 6.2, 11.54], [7.59, 10.08, 11.5], [7.59, 3.87, 11.47], [1.9, 9.32, 12.58], [1.9, 6.99, 12.58], [0.0, 3.11, 13.68], [0.0, 0.78, 13.68], [1.9, 12.42, 14.77], [1.9, 6.21, 14.77], [1.9, 10.1, 14.77], [1.9, 3.89, 14.77], [3.8, 9.32, 15.87], [3.8, 6.99, 15.87], [1.9, 3.11, 16.97], [1.9, 0.78, 16.97], [0.0, 12.42, 18.06], [0.0, 6.21, 18.06], [0.0, 10.1, 18.06], [0.0, 3.89, 18.06], [1.9, 9.32, 19.16], [1.9, 6.99, 19.16], [0.0, 3.11, 20.25], [0.0, 0.78, 20.25], [1.9, 12.42, 21.32], [1.89, 6.18, 21.34], [1.9, 10.09, 21.36], [1.9, 3.86, 21.33], [3.8, 9.22, 22.41], [3.8, 6.94, 22.44], [1.91, 3.3, 23.61], [1.9, 0.83, 23.54], [0.0, 12.24, 24.17], [0.0, 6.05, 24.66], [0.0, 10.04, 24.63], [0.0, 3.79, 24.7], [1.89, 9.15, 25.65], [1.91, 6.9, 25.7], [3.8, 2.66, 7.63], [3.79, 0.62, 6.95], [5.69, 12.23, 8.01], [5.69, 6.01, 8.75], [5.69, 9.95, 8.08], [5.69, 3.84, 8.17], [7.59, 9.54, 9.22], [7.59, 7.03, 9.33], [5.69, 2.98, 10.46], [5.69, 0.69, 10.33], [3.79, 12.41, 11.48], [3.8, 6.2, 11.54], [3.8, 10.08, 11.5], [3.8, 3.87, 11.47], [5.69, 9.32, 12.58], [5.69, 6.99, 12.58], [3.8, 3.11, 13.68], [3.8, 0.78, 13.68], [5.69, 12.42, 14.77], [5.69, 6.21, 14.77], [5.69, 10.1, 14.77], [5.69, 3.89, 14.77], [7.59, 9.32, 15.87], [7.59, 6.99, 15.87], [5.69, 3.11, 16.97], [5.69, 0.78, 16.97], [3.8, 12.42, 18.06], [3.8, 6.21, 18.06], [3.8, 10.1, 18.06], [3.8, 3.89, 18.06], [5.69, 9.32, 19.16], [5.69, 6.99, 19.16], [3.8, 3.11, 20.25], [3.8, 0.78, 20.25], [5.69, 12.42, 21.32], [5.7, 6.18, 21.34], [5.69, 10.09, 21.36], [5.69, 3.86, 21.33], [7.59, 9.22, 22.4], [0.0, 6.94, 22.45], [5.69, 3.3, 23.61], [5.69, 0.82, 23.54], [3.8, 12.23, 24.16], [3.8, 6.06, 24.64], [3.8, 10.04, 24.66], [3.8, 3.79, 24.76], [5.71, 9.15, 25.65], [5.69, 6.9, 25.7], [1.94, 0.63, 50.67], [5.65, 0.64, 50.67], [1.89, 2.73, 50.04], [5.69, 2.73, 50.03], [3.79, 3.84, 49.83], [3.79, 12.33, 49.67], [0.0, 6.14, 49.57], [7.59, 3.82, 49.57], [3.8, 0.67, 47.55], [3.79, 2.98, 47.66], [-0.0, 3.0, 47.46], [7.59, 0.74, 47.42], [1.91, 6.09, 46.54], [5.68, 6.08, 46.54], [1.9, 3.8, 46.51], [5.69, 3.8, 46.52], [1.91, 0.71, 44.41], [5.67, 0.7, 44.42], [1.89, 3.0, 44.37], [5.69, 2.99, 44.39], [3.81, 3.86, 43.46], [3.79, 12.34, 43.41], [7.59, 6.12, 43.35], [7.59, 3.81, 43.37], [3.79, 0.7, 41.31], [3.78, 3.0, 41.34], [7.59, 3.02, 41.28], [0.01, 0.75, 41.22], [1.9, 6.09, 40.3], [5.69, 6.1, 40.31], [1.88, 3.81, 40.26], [5.71, 3.81, 40.27], [1.91, 0.71, 38.17], [5.67, 0.7, 38.17], [1.89, 3.0, 38.13], [5.69, 2.99, 38.14], [3.81, 3.86, 37.22], [3.79, 12.34, 37.16], [7.59, 6.12, 37.1], [7.59, 3.81, 37.12], [3.79, 0.7, 35.07], [3.78, 3.0, 35.1], [7.59, 3.02, 35.03], [0.01, 0.75, 34.98], [1.9, 6.09, 34.05], [5.69, 6.1, 34.06], [1.88, 3.81, 34.02], [5.71, 3.81, 34.03], [1.9, 0.7, 31.9], [5.7, 0.7, 31.9], [1.9, 2.98, 31.87], [5.69, 2.99, 31.88], [3.8, 3.88, 30.99], [3.8, 12.34, 30.91], [7.59, 6.06, 30.94], [-0.0, 3.78, 30.9], [3.8, 0.79, 28.79], [3.8, 3.11, 28.81], [7.59, 3.15, 28.73], [7.59, 0.83, 28.58], [1.85, 6.05, 27.83], [5.74, 6.05, 27.83], [1.86, 3.79, 27.73], [5.73, 3.79, 27.73], [1.94, 6.85, 50.67], [5.65, 6.85, 50.67], [1.89, 8.95, 50.04], [5.69, 8.95, 50.03], [3.79, 10.06, 49.83], [3.79, 6.12, 49.67], [0.0, 12.35, 49.57], [7.59, 10.03, 49.57], [3.8, 6.89, 47.55], [3.79, 9.19, 47.66], [-0.0, 9.22, 47.46], [7.59, 6.95, 47.42], [1.91, 12.3, 46.54], [5.68, 12.3, 46.54], [1.9, 10.02, 46.51], [5.69, 10.01, 46.52], [1.91, 6.92, 44.41], [5.67, 6.92, 44.42], [1.89, 9.21, 44.37], [5.69, 9.21, 44.39], [3.81, 10.07, 43.46], [3.79, 6.13, 43.41], [7.59, 12.33, 43.35], [7.59, 10.02, 43.37], [3.79, 6.91, 41.31], [3.78, 9.22, 41.34], [7.59, 9.24, 41.28], [0.01, 6.97, 41.22], [1.9, 12.31, 40.3], [5.69, 12.32, 40.31], [1.88, 10.02, 40.26], [5.71, 10.03, 40.27], [1.91, 6.92, 38.17], [5.67, 6.92, 38.17], [1.89, 9.21, 38.13], [5.69, 9.21, 38.14], [3.81, 10.07, 37.22], [3.79, 6.13, 37.16], [7.59, 12.33, 37.1], [7.59, 10.02, 37.12], [3.79, 6.91, 35.07], [3.78, 9.22, 35.1], [7.59, 9.24, 35.03], [0.01, 6.97, 34.98], [1.9, 12.31, 34.05], [5.69, 12.32, 34.06], [1.88, 10.02, 34.02], [5.71, 10.03, 34.03], [1.92, 6.92, 31.93], [5.68, 6.92, 31.94], [1.89, 9.2, 31.88], [5.71, 9.2, 31.89], [3.8, 10.06, 31.02], [3.8, 6.13, 30.91], [7.59, 12.35, 30.72], [-0.0, 10.04, 30.88], [3.8, 6.86, 28.81], [3.8, 9.13, 28.92], [7.59, 9.15, 28.83], [7.59, 6.93, 28.83], [1.89, 12.18, 28.33], [5.71, 12.18, 28.32], [1.94, 10.03, 27.87], [5.65, 10.03, 27.87]], "largest_force_eV_per_A": 0.053}, "run_times": ["structure search with the learned potential PET-MAD and D3 (224 atoms): 488 s on 16 vCPUs (AMD EPYC).", "r²SCAN+rVV10 potentials and edges of a bulk crystal in our DFT code, 2 runs (8 to 16 atoms): 7 to 9 s each on 16 vCPUs (AMD EPYC).", "HSE06 band edges of a bulk crystal in our DFT code, 2 runs (8 to 16 atoms): 20 to 26 s each on 16 vCPUs (Intel Xeon).", "r²SCAN+rVV10 relaxation of a slab in our DFT code, 3 runs (96 to 224 atoms): 59 to 994 s each on 16 vCPUs (Intel Xeon).", "r²SCAN+rVV10 single point of a slab in our DFT code, 3 runs (96 to 224 atoms): 54 to 997 s each on 16 vCPUs (Intel Xeon)."]}